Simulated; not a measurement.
{"material": "P-4m2 AlInP₂(112) [zincblende (110)] on Ia-3 Lu₂O₃(110)", "family": "junctions of semiconductors and insulators", "design": {"substrate": "Lu2O3", "film": "AlInP2", "fit": 1}, "method": "One abrupt interface between two stoichiometric slabs in vacuum, at 0 K, with the film strained to the substrate. Indices are on the axes of each space group's standard setting. Each crystal was relaxed beforehand in r²SCAN+rVV10 in VASP. The learned potential PET-MAD ranked its faces and endings, and with D3 chose the arrangement, and but for magnetic metals and some other magnets set the film's thinning and inner displacements and each slab's far face, which DFT holds as they are. r²SCAN+rVV10 in our DFT code (PAW, 480 eV, dipole correction) relaxed up to 6 Å on each side of the interface, and the same atoms of each slab alone, for up to three pairs of endings. The values are those of the pair with the highest work of separation less the cost of its two cuts, which is the potential's less what the bare slabs gain in DFT. Band edges are those of the unstrained bulk crystals in HSE06, plus any spin–orbit shift from r²SCAN in VASP, lined up by the atoms' potentials in each slab's middle, and followed to the interface along any field there.", "check_against_measurements": {"summary": "The valence offsets were compared with published measurements on 103 pairs, whatever face was measured, and the conduction offsets on 40, many of them derived from measured gaps. They were 0.91 and 0.93 eV off (root mean square). Half of the valence offsets were within 0.38 eV, but 19 missed by over 1 eV, and the worst by 3.9 eV. Sorted afterwards, those with a face that is said to be made neutral by a partly filled plane, or with a warning of a field, did no better than predicting no change, and those with a gap of over 6 eV were about 1.2 eV off. The work and the dipole are unchecked. About a fifth of the library was added after this comparison: most of its magnets, ordered alloys and semimetals, every crystal of over 24 atoms, and those with Pr, Nd or a noble gas.", "properties": {"valence offset": {"bar": "missed, with a mean error in a change of 0.92 eV, against a bar of 0.35 and 1.76 for predicting no change", "least_change_taken_as_resolved": "0.95 eV"}, "conduction offset": {"bar": "missed, with a mean error in a change of 0.70 eV, against a bar of 0.35 and 1.42 for predicting no change", "least_change_taken_as_resolved": "0.95 eV"}}}, "warnings": ["The 4f electrons of Lu are held in the core, as for a trivalent atom, by pslibrary's PAW files with an added f projector that was set by agreement with VASP.", "Only those faces of Lu₂O₃ that have small cells were tried, so it may have one of lower energy.", "AlInP₂ is a small ordered cell, which stands for a crystal whose mixed atoms are usually disordered. Its gap and band edges may differ from a random one's by a few tenths of an eV.", "Nothing tests how far the two crystals would react in time, or whether this interface could be grown. Other faces, endings or oxygen contents can give very different values."], "caution": "Some of these results are doubtful; see the notes after them.", "substrate": {"formula": "Lu2O3", "space_group": "Ia-3", "face": "(110)", "cells_in_the_ending": 1, "outer_planes_before_relaxing": "Lu₃O₃, LuO₃ at 0.4 Å, LuO₃ at 1.8 Å, Lu₃O₂ at 2.2 Å", "on_the_relaxed_bare_face": "each element's outermost atom lies at a depth of 0.0 Å for O and 0.1 Å for Lu", "hse06_gap_eV": 5.72, "r2scan_rvv10_gap_without_spin_orbit_coupling_eV": 4.64, "spin_orbit_coupling_included": true, "bare_ionisation_energy_eV": 6.01, "bare_electron_affinity_eV": 0.29}, "film": {"formula": "AlInP2", "space_group": "P-4m2", "face": "(112)", "cells_in_the_ending": 1, "outer_planes_before_relaxing": "AlInP₂, AlInP₂ at 2.1 Å", "on_the_relaxed_bare_face": "each element's outermost atom lies at a depth of 0.0 Å for P, 0.6 Å for In and 0.7 Å for Al", "note": "The lattice lengths are the unstrained crystal's, and the bare levels the strained film's.", "hse06_gap_eV": 2.19, "r2scan_rvv10_gap_without_spin_orbit_coupling_eV": 1.84, "spin_orbit_coupling_included": true, "bare_ionisation_energy_eV": 6.01, "bare_electron_affinity_eV": 3.83}, "fit": "3 cells of AlInP₂(112) on 2 of Lu₂O₃(110), with [20-1] along [001], in 148.3 Å² and 308 atoms; the film is strained by +4.5% and +4.2% in the plane and −2.5% along its normal", "values": {"valence_offset_eV": 1.67, "conduction_offset_eV": -1.86, "work_of_separation_J_per_m2": 0.93, "shortest_distance_across_A": 1.78, "interface_dipole_eV": 1.67, "alignment": "straddling (type I), with the lower conduction edge in AlInP₂ and the higher valence edge in AlInP₂"}, "standard_errors": {}, "definitions": {"valence_offset_eV": "The film's valence edge less the substrate's.", "conduction_offset_eV": "The film's conduction edge less the substrate's.", "work_of_separation_J_per_m2": "The energy to part the interface into two relaxed slabs, with the film still strained.", "shortest_distance_across_A": "The shortest distance between an atom of the substrate and one of the film.", "interface_dipole_eV": "How far joining raises the film's levels against the substrate's, from where a common vacuum level puts them."}, "search": ["the learned potential PET-MAD, with D3's dispersion, relaxed 64 placings of 2 pairs of endings, and has a work of separation of 1.00 J/m² for this one", "Lu₂O₃ ends, before relaxing and in one cell of its face, in Lu₃O₃, LuO₃ at 0.4 Å, LuO₃ at 1.8 Å, Lu₃O₂ at 2.2 Å", "AlInP₂ ends, before relaxing and in one cell of its face, in AlInP₂, AlInP₂ at 2.1 Å", "AlInP₂'s indices are on its ordered cell's axes, and its (112) is the (110) face of its parent zincblende"], "other_endings": ["in the same DFT with Lu₂O₃ ending in LuO₃, Lu₃O₂ at 0.4 Å, O at 0.6 Å, Lu₃O₃ at 2.0 Å, which ranks 0.03 J/m² behind: valence offset +2.64 eV, conduction offset −0.89 eV, dipole +2.44 eV and work of separation 0.90 J/m², with a bare ionisation energy of 6.21 eV for Lu₂O₃ and P–O nearest across (its joined cell's furthest atom, of O, moved 0.70 Å; less sure, for an unsettled relaxation)"], "bonding": "shortest distance across 1.78 Å (Al–O, the film's atom first); contacts within 1.17 times their covalent radii and 0.7 Å of both atoms' shortest: Al–O 1.3 per nm² at 1.78–1.79 Å, In–O 0.7 per nm² at 2.24 Å, P–Lu 5.4 per nm² at 2.77–3.39 Å, In–Lu 1.3 per nm² at 3.11–3.27 Å", "structure": {"cell_A": [[5.912, 8.36, 0.0], [-11.824, 8.36, 0.0], [0.0, 0.0, 48.0]], "symbols": "O Lu O O Lu Lu O O Lu O Lu O O O Lu Lu O O O Lu O Lu O O Lu Lu O O Lu O Lu O O O Lu Lu O O O Lu O Lu O O Lu Lu O O Lu O Lu O O O Lu Lu O O O Lu O Lu O O Lu Lu O O Lu O Lu O O O Lu Lu O O O Lu O Lu O O Lu Lu O O Lu O Lu O O O Lu Lu O O O Lu O Lu O O Lu Lu O O Lu O Lu O O O Lu Lu O O O Lu O Lu O O Lu Lu O O Lu O Lu O O O Lu Lu O O O Lu O Lu O O Lu Lu O O Lu O Lu O O O Lu Lu O O O Lu O Lu O O Lu Lu O O Lu O Lu O O O Lu Lu O O O Lu O Lu O O Lu Lu O O Lu O Lu O O O Lu Lu O O O Lu P In Al P P In Al P P In Al P P In Al P P In Al P P In Al P P In Al P P In Al P P In Al P P In Al P P In Al P P In Al P P In Al P P In Al P P In Al P P In Al P P In Al P P In Al P P In Al P P In Al P P In Al P P In Al P P In Al P P In Al P P In Al P P In Al P P In Al P", "substrate_atoms": 200, "positions_from_the_learned_potential_A": [[0.83, 4.13, 6.56], [-7.64, 8.57, 6.79], [-8.11, 10.65, 6.64], [-5.39, 14.08, 6.78], [1.49, 2.15, 6.96], [4.46, 6.32, 7.0], [2.37, 6.75, 6.8], [-3.62, 10.23, 7.15], [-1.2, 4.03, 7.14], [-9.64, 8.37, 7.18], [1.67, 5.17, 8.23], [5.08, 7.59, 8.51], [-6.75, 9.13, 8.57], [-7.91, 13.41, 8.54], [-7.57, 11.25, 8.65], [-1.66, 7.02, 8.56], [-5.45, 11.64, 8.81], [2.0, 3.0, 8.84], [-0.44, 5.22, 8.8], [-4.6, 9.59, 8.9], [-0.72, 8.26, 10.16], [4.23, 6.41, 10.29], [1.97, 6.21, 10.24], [-0.43, 2.23, 10.43], [-4.42, 12.55, 10.5], [-7.4, 8.36, 10.52], [-5.46, 14.49, 10.58], [-7.89, 10.52, 10.74], [-10.14, 10.32, 10.73], [-5.19, 8.43, 10.84], [-1.28, 7.18, 12.09], [-5.46, 11.49, 12.17], [-7.9, 13.77, 12.17], [-0.45, 5.08, 12.25], [1.67, 5.5, 12.33], [-4.24, 9.68, 12.33], [1.98, 3.36, 12.41], [0.83, 7.59, 12.49], [-10.99, 9.13, 12.49], [-7.59, 11.63, 12.57], [3.79, 8.36, 13.82], [-4.63, 12.68, 13.9], [-2.25, 6.5, 13.91], [-8.16, 10.13, 14.06], [4.43, 6.27, 14.14], [1.48, 2.09, 14.14], [-0.7, 2.41, 14.23], [2.25, 6.04, 14.38], [1.67, 8.22, 14.38], [-6.74, 12.55, 14.46], [-4.24, 9.27, 15.71], [2.12, 3.41, 15.79], [-0.83, 4.95, 15.79], [-10.85, 9.18, 15.87], [-1.67, 7.04, 15.95], [-7.59, 11.22, 15.95], [0.45, 7.46, 16.03], [4.94, 7.13, 16.11], [-6.36, 9.41, 16.11], [1.28, 5.36, 16.19], [-6.62, 12.45, 17.44], [1.28, 2.23, 17.52], [-3.93, 10.41, 17.53], [2.51, 6.41, 17.68], [-7.39, 8.36, 17.76], [-1.48, 4.18, 17.76], [-8.42, 10.31, 17.85], [-1.98, 6.31, 18.0], [-7.19, 14.49, 18.0], [0.7, 4.27, 18.08], [-7.23, 11.35, 19.34], [0.43, 7.28, 19.43], [-10.81, 9.6, 19.48], [-6.36, 9.26, 19.49], [-4.24, 9.66, 19.56], [1.69, 5.48, 19.6], [4.98, 7.52, 19.66], [-5.09, 11.78, 19.75], [-8.02, 13.3, 19.72], [-1.68, 7.44, 19.82], [0.94, 4.16, 21.17], [-7.56, 8.48, 21.18], [-8.23, 10.67, 21.16], [-5.02, 14.32, 21.46], [1.45, 2.08, 21.47], [-7.37, 14.56, 21.48], [2.31, 6.59, 21.47], [-3.66, 10.13, 21.66], [-1.31, 4.08, 21.8], [-9.67, 8.39, 21.88], [1.73, 5.15, 22.99], [5.17, 7.62, 22.88], [-6.47, 9.19, 22.82], [-7.96, 13.18, 22.97], [-7.54, 11.14, 23.14], [-1.69, 7.01, 23.17], [-5.5, 11.7, 23.16], [1.86, 2.96, 23.7], [-0.33, 5.48, 23.19], [-4.62, 9.68, 23.46], [-2.13, 12.49, 6.56], [1.23, 8.57, 6.79], [0.76, 10.65, 6.64], [-2.43, 5.72, 6.78], [-1.47, 10.51, 6.96], [-4.41, 6.32, 7.0], [-6.49, 6.75, 6.8], [-0.66, 1.87, 7.15], [-4.16, 12.39, 7.14], [-0.77, 8.37, 7.18], [-7.2, 5.17, 8.23], [-3.79, 7.59, 8.51], [2.12, 9.13, 8.57], [-4.96, 5.05, 8.54], [1.3, 11.25, 8.65], [-4.62, 15.38, 8.56], [-2.5, 3.28, 8.81], [-0.96, 11.36, 8.84], [-3.39, 13.58, 8.8], [-1.64, 1.23, 8.9], [-9.59, 8.26, 10.16], [-4.64, 6.41, 10.29], [-6.9, 6.21, 10.24], [-3.39, 10.59, 10.43], [-1.47, 4.19, 10.5], [1.47, 8.36, 10.52], [-2.51, 6.13, 10.58], [0.98, 10.52, 10.74], [-1.27, 10.32, 10.73], [3.67, 8.43, 10.84], [-4.24, 15.54, 12.09], [-2.51, 3.13, 12.17], [-4.94, 5.41, 12.17], [-3.4, 13.44, 12.25], [-7.19, 5.5, 12.33], [-1.28, 1.32, 12.33], [-0.97, 11.72, 12.41], [-8.04, 7.59, 12.49], [-2.12, 9.13, 12.49], [-4.63, 3.27, 12.57], [-5.08, 8.36, 13.82], [-1.67, 4.32, 13.9], [-5.21, 14.86, 13.91], [0.7, 10.13, 14.06], [-4.43, 6.27, 14.14], [-1.48, 10.45, 14.14], [-3.66, 10.77, 14.23], [-6.62, 6.04, 14.38], [-7.19, 8.22, 14.38], [-3.79, 4.18, 14.46], [-1.28, 0.91, 15.71], [-0.83, 11.77, 15.79], [-3.79, 13.31, 15.79], [-1.98, 9.18, 15.87], [-4.63, 15.4, 15.95], [1.28, 11.22, 15.95], [-8.42, 7.46, 16.03], [-3.93, 7.13, 16.11], [2.51, 9.41, 16.11], [-7.59, 5.36, 16.19], [-3.66, 4.09, 17.44], [-1.67, 10.59, 17.52], [-0.97, 2.05, 17.53], [-6.36, 6.41, 17.68], [1.48, 8.36, 17.76], [-4.43, 12.54, 17.76], [0.45, 10.31, 17.85], [-4.94, 14.68, 18.0], [-4.24, 6.13, 18.0], [-2.25, 12.63, 18.08], [-4.22, 3.03, 19.37], [-8.44, 7.31, 19.42], [-1.98, 9.56, 19.41], [2.53, 9.26, 19.49], [-1.28, 1.33, 19.58], [-7.21, 5.5, 19.6], [-3.93, 7.55, 19.63], [-2.09, 3.47, 19.78], [-5.09, 5.0, 19.74], [-4.63, 15.81, 19.84], [-2.17, 12.56, 21.18], [1.29, 8.48, 21.17], [0.7, 10.65, 21.12], [-2.35, 6.02, 21.4], [-1.44, 10.43, 21.44], [-4.52, 6.36, 21.44], [-6.67, 6.56, 21.49], [-0.71, 1.88, 21.61], [-4.29, 12.33, 21.59], [-0.85, 8.35, 21.8], [-1.12, 13.3, 22.97], [-3.84, 7.6, 23.57], [2.16, 9.15, 22.97], [-4.92, 4.82, 22.71], [1.29, 11.18, 23.2], [-4.64, 15.49, 23.24], [-2.45, 3.15, 23.32], [-0.92, 11.19, 23.31], [-2.89, 14.28, 24.05], [4.17, 9.46, 23.24], [1.96, 7.46, 41.44], [-6.12, 11.97, 40.83], [-0.28, 7.79, 40.77], [-1.69, 5.97, 41.32], [0.99, 4.0, 39.39], [2.58, 6.05, 39.39], [-1.35, 4.69, 39.35], [-2.76, 2.69, 39.22], [-1.95, 6.08, 37.44], [1.63, 2.56, 37.32], [-6.29, 12.37, 37.32], [2.19, 7.52, 37.29], [-6.88, 13.77, 35.47], [-1.34, 4.67, 35.4], [2.59, 6.11, 35.39], [1.2, 4.07, 35.32], [2.0, 7.5, 33.52], [-6.25, 12.34, 33.44], [1.61, 2.63, 33.44], [-1.75, 6.17, 33.36], [1.03, 4.02, 31.56], [2.63, 6.08, 31.49], [-1.33, 4.72, 31.48], [-2.72, 2.69, 31.4], [-1.9, 6.07, 29.6], [1.65, 2.62, 29.48], [-6.25, 12.37, 29.56], [2.22, 7.54, 29.42], [-6.83, 13.81, 27.67], [-1.22, 4.66, 27.53], [2.61, 6.02, 27.55], [1.26, 4.02, 27.32], [2.08, 7.27, 25.59], [3.66, 9.14, 26.29], [1.78, 2.52, 25.42], [-1.77, 6.46, 25.88], [-5.93, 4.68, 41.44], [3.73, 9.18, 40.83], [-2.25, 13.36, 40.77], [-3.66, 11.55, 41.32], [-0.98, 9.57, 39.39], [0.61, 11.62, 39.39], [-3.32, 10.27, 39.35], [-4.73, 8.26, 39.22], [-3.92, 11.65, 37.44], [-0.34, 8.14, 37.32], [3.56, 9.58, 37.32], [-5.69, 4.74, 37.29], [-2.94, 2.62, 35.47], [-3.31, 10.25, 35.4], [0.61, 11.68, 35.39], [-0.77, 9.64, 35.32], [-5.88, 4.71, 33.52], [3.6, 9.55, 33.44], [-0.36, 8.2, 33.44], [-3.72, 11.74, 33.36], [-0.94, 9.59, 31.56], [0.66, 11.65, 31.49], [-3.3, 10.29, 31.48], [-4.69, 8.26, 31.4], [-3.89, 11.67, 29.63], [-0.32, 8.14, 29.59], [3.59, 9.59, 29.58], [-5.68, 4.82, 29.48], [-2.93, 2.7, 27.71], [-3.26, 10.19, 27.64], [0.61, 11.83, 27.56], [-0.68, 9.78, 27.59], [-5.91, 4.72, 25.66], [-4.31, 6.72, 25.55], [-0.09, 7.96, 26.28], [-3.67, 11.57, 25.61], [-7.9, 10.25, 41.44], [-4.15, 6.39, 40.83], [-10.13, 10.57, 40.77], [0.28, 0.4, 41.32], [-8.86, 6.79, 39.39], [-7.27, 8.84, 39.39], [-5.3, 15.84, 39.35], [-6.7, 13.83, 39.22], [0.02, 0.51, 37.44], [-2.31, 13.71, 37.32], [-4.32, 6.79, 37.32], [-7.66, 10.31, 37.29], [-4.91, 8.19, 35.47], [-5.28, 15.82, 35.4], [-7.27, 8.89, 35.39], [-8.66, 6.86, 35.32], [-7.85, 10.29, 33.52], [-4.28, 6.77, 33.44], [-2.33, 13.77, 33.44], [0.22, 0.59, 33.36], [-8.83, 6.81, 31.56], [-7.23, 8.86, 31.49], [-5.28, 15.87, 31.48], [-6.66, 13.83, 31.4], [0.04, 0.55, 29.61], [-2.32, 13.74, 29.52], [-4.26, 6.82, 29.51], [-7.65, 10.35, 29.45], [-4.89, 8.19, 27.61], [-5.23, 15.87, 27.57], [-7.22, 8.85, 27.59], [-8.67, 6.86, 27.47], [-7.76, 10.16, 25.73], [-6.08, 12.01, 26.08], [-2.46, 13.67, 25.66], [0.23, 0.64, 25.5]], "relaxed_positions_A": [[0.83, 4.13, 6.56], [-7.64, 8.57, 6.79], [-8.11, 10.65, 6.64], [-5.39, 14.08, 6.78], [1.49, 2.15, 6.96], [4.46, 6.32, 7.0], [2.37, 6.75, 6.8], [-3.62, 10.23, 7.15], [-1.2, 4.03, 7.14], [-9.64, 8.37, 7.18], [1.67, 5.17, 8.23], [5.08, 7.59, 8.51], [-6.75, 9.13, 8.57], [-7.91, 13.41, 8.54], [-7.57, 11.25, 8.65], [-1.66, 7.02, 8.56], [-5.45, 11.64, 8.81], [2.0, 3.0, 8.84], [-0.44, 5.22, 8.8], [-4.6, 9.59, 8.9], [-0.72, 8.26, 10.16], [4.23, 6.41, 10.29], [1.97, 6.21, 10.24], [-0.43, 2.23, 10.43], [-4.42, 12.55, 10.5], [-7.4, 8.36, 10.52], [-5.46, 14.49, 10.58], [-7.89, 10.52, 10.74], [-10.14, 10.32, 10.73], [-5.19, 8.43, 10.84], [-1.28, 7.18, 12.09], [-5.46, 11.49, 12.17], [-7.9, 13.77, 12.17], [-0.45, 5.08, 12.25], [1.67, 5.5, 12.33], [-4.24, 9.68, 12.33], [1.98, 3.36, 12.41], [0.83, 7.59, 12.49], [-10.99, 9.13, 12.49], [-7.59, 11.63, 12.57], [3.79, 8.36, 13.82], [-4.63, 12.68, 13.9], [-2.25, 6.5, 13.91], [-8.16, 10.13, 14.06], [4.43, 6.27, 14.14], [1.48, 2.09, 14.14], [-0.7, 2.41, 14.23], [2.25, 6.04, 14.38], [1.67, 8.22, 14.38], [-6.74, 12.55, 14.46], [-4.24, 9.27, 15.71], [2.12, 3.41, 15.79], [-0.83, 4.95, 15.79], [-10.85, 9.18, 15.87], [-1.67, 7.04, 15.95], [-7.59, 11.22, 15.95], [0.45, 7.46, 16.03], [4.94, 7.13, 16.11], [-6.36, 9.41, 16.11], [1.28, 5.36, 16.19], [-6.62, 12.45, 17.44], [1.28, 2.23, 17.52], [-3.93, 10.41, 17.53], [2.51, 6.41, 17.68], [-7.39, 8.36, 17.76], [-1.48, 4.18, 17.76], [-8.42, 10.31, 17.85], [-1.98, 6.31, 18.0], [-7.19, 14.49, 18.0], [0.7, 4.27, 18.08], [-7.22, 11.35, 19.31], [0.44, 7.3, 19.4], [-10.83, 9.58, 19.44], [-6.36, 9.27, 19.45], [-4.24, 9.67, 19.56], [1.7, 5.5, 19.57], [4.99, 7.53, 19.64], [-5.08, 11.78, 19.75], [-8.02, 13.31, 19.69], [-1.69, 7.46, 19.79], [0.95, 4.15, 21.12], [-7.57, 8.49, 21.12], [-8.25, 10.65, 21.08], [-5.05, 14.32, 21.43], [1.45, 2.09, 21.4], [-7.38, 14.58, 21.43], [2.3, 6.6, 21.42], [-3.67, 10.18, 21.65], [-1.29, 4.08, 21.72], [-9.68, 8.39, 21.81], [1.73, 5.14, 22.91], [5.16, 7.65, 22.79], [-6.47, 9.25, 22.7], [-7.97, 13.19, 22.88], [-7.57, 11.15, 23.04], [-1.68, 6.99, 23.08], [-5.51, 11.73, 23.23], [1.9, 2.96, 23.6], [-0.32, 5.48, 23.09], [-4.63, 9.66, 23.41], [-2.13, 12.49, 6.56], [1.23, 8.57, 6.79], [0.76, 10.65, 6.64], [-2.43, 5.72, 6.78], [-1.47, 10.51, 6.96], [-4.41, 6.32, 7.0], [-6.49, 6.75, 6.8], [-0.66, 1.87, 7.15], [-4.16, 12.39, 7.14], [-0.77, 8.37, 7.18], [-7.2, 5.17, 8.23], [-3.79, 7.59, 8.51], [2.12, 9.13, 8.57], [-4.96, 5.05, 8.54], [1.3, 11.25, 8.65], [-4.62, 15.38, 8.56], [-2.5, 3.28, 8.81], [-0.96, 11.36, 8.84], [-3.39, 13.58, 8.8], [-1.64, 1.23, 8.9], [-9.59, 8.26, 10.16], [-4.64, 6.41, 10.29], [-6.9, 6.21, 10.24], [-3.39, 10.59, 10.43], [-1.47, 4.19, 10.5], [1.47, 8.36, 10.52], [-2.51, 6.13, 10.58], [0.98, 10.52, 10.74], [-1.27, 10.32, 10.73], [3.67, 8.43, 10.84], [-4.24, 15.54, 12.09], [-2.51, 3.13, 12.17], [-4.94, 5.41, 12.17], [-3.4, 13.44, 12.25], [-7.19, 5.5, 12.33], [-1.28, 1.32, 12.33], [-0.97, 11.72, 12.41], [-8.04, 7.59, 12.49], [-2.12, 9.13, 12.49], [-4.63, 3.27, 12.57], [-5.08, 8.36, 13.82], [-1.67, 4.32, 13.9], [-5.21, 14.86, 13.91], [0.7, 10.13, 14.06], [-4.43, 6.27, 14.14], [-1.48, 10.45, 14.14], [-3.66, 10.77, 14.23], [-6.62, 6.04, 14.38], [-7.19, 8.22, 14.38], [-3.79, 4.18, 14.46], [-1.28, 0.91, 15.71], [-0.83, 11.77, 15.79], [-3.79, 13.31, 15.79], [-1.98, 9.18, 15.87], [-4.63, 15.4, 15.95], [1.28, 11.22, 15.95], [-8.42, 7.46, 16.03], [-3.93, 7.13, 16.11], [2.51, 9.41, 16.11], [-7.59, 5.36, 16.19], [-3.66, 4.09, 17.44], [-1.67, 10.59, 17.52], [-0.97, 2.05, 17.53], [-6.36, 6.41, 17.68], [1.48, 8.36, 17.76], [-4.43, 12.54, 17.76], [0.45, 10.31, 17.85], [-4.94, 14.68, 18.0], [-4.24, 6.13, 18.0], [-2.25, 12.63, 18.08], [-4.22, 3.02, 19.34], [-8.44, 7.31, 19.39], [-2.0, 9.58, 19.4], [2.52, 9.26, 19.47], [-1.29, 1.32, 19.55], [-7.2, 5.51, 19.57], [-3.93, 7.57, 19.61], [-2.1, 3.45, 19.74], [-5.09, 5.0, 19.71], [-4.64, 15.81, 19.82], [-2.19, 12.57, 21.14], [1.28, 8.49, 21.13], [0.69, 10.64, 21.06], [-2.34, 6.02, 21.33], [-1.45, 10.44, 21.4], [-4.51, 6.35, 21.39], [-6.66, 6.58, 21.44], [-0.69, 1.91, 21.55], [-4.29, 12.35, 21.6], [-0.86, 8.36, 21.74], [-1.12, 13.32, 22.89], [-3.84, 7.6, 23.46], [2.16, 9.18, 22.91], [-4.94, 4.83, 22.66], [1.29, 11.2, 23.11], [-4.66, 15.51, 23.18], [-2.45, 3.17, 23.21], [-0.88, 11.22, 23.23], [-2.9, 14.26, 23.96], [4.17, 9.49, 23.16], [1.98, 7.47, 41.36], [-6.1, 11.98, 40.74], [-0.25, 7.8, 40.68], [-1.66, 5.98, 41.24], [1.02, 4.01, 39.3], [2.61, 6.06, 39.3], [-1.33, 4.7, 39.27], [-2.74, 2.69, 39.14], [-1.93, 6.09, 37.35], [1.65, 2.57, 37.24], [-6.26, 12.37, 37.24], [2.22, 7.53, 37.2], [-6.85, 13.77, 35.39], [-1.31, 4.68, 35.31], [2.61, 6.11, 35.31], [1.22, 4.08, 35.23], [2.03, 7.51, 33.43], [-6.23, 12.35, 33.36], [1.64, 2.63, 33.35], [-1.72, 6.17, 33.28], [1.05, 4.03, 31.48], [2.65, 6.08, 31.4], [-1.31, 4.73, 31.4], [-2.7, 2.69, 31.32], [-1.88, 6.07, 29.5], [1.66, 2.62, 29.38], [-6.23, 12.39, 29.43], [2.26, 7.53, 29.33], [-6.79, 13.77, 27.48], [-1.18, 4.65, 27.43], [2.65, 6.01, 27.44], [1.3, 4.01, 27.22], [2.08, 7.27, 25.49], [3.66, 9.13, 26.21], [1.82, 2.49, 25.32], [-1.74, 6.5, 25.81], [-5.9, 4.68, 41.36], [3.76, 9.19, 40.74], [-2.22, 13.37, 40.68], [-3.64, 11.56, 41.24], [-0.95, 9.58, 39.3], [0.64, 11.63, 39.3], [-3.3, 10.28, 39.27], [-4.71, 8.27, 39.14], [-3.9, 11.66, 37.35], [-0.32, 8.14, 37.24], [3.59, 9.59, 37.24], [-5.66, 4.74, 37.2], [-2.91, 2.63, 35.39], [-3.28, 10.26, 35.31], [0.64, 11.69, 35.31], [-0.75, 9.65, 35.23], [-5.86, 4.72, 33.43], [3.63, 9.56, 33.36], [-0.33, 8.21, 33.35], [-3.69, 11.75, 33.28], [-0.92, 9.6, 31.48], [0.68, 11.66, 31.4], [-3.28, 10.3, 31.4], [-4.67, 8.27, 31.32], [-3.87, 11.69, 29.55], [-0.29, 8.14, 29.5], [3.62, 9.6, 29.49], [-5.65, 4.84, 29.41], [-2.91, 2.7, 27.62], [-3.24, 10.2, 27.58], [0.63, 11.85, 27.48], [-0.66, 9.8, 27.52], [-5.91, 4.74, 25.6], [-4.28, 6.7, 25.47], [-0.06, 7.98, 26.23], [-3.53, 11.53, 25.49], [-7.87, 10.26, 41.36], [-4.13, 6.4, 40.74], [-10.11, 10.58, 40.68], [0.31, 0.41, 41.24], [-8.83, 6.79, 39.3], [-7.24, 8.84, 39.3], [-5.27, 15.85, 39.27], [-6.68, 13.84, 39.14], [0.04, 0.51, 37.35], [-2.29, 13.72, 37.24], [-4.29, 6.8, 37.24], [-7.63, 10.32, 37.2], [-4.88, 8.2, 35.39], [-5.25, 15.83, 35.31], [-7.24, 8.9, 35.31], [-8.63, 6.87, 35.23], [-7.83, 10.29, 33.43], [-4.25, 6.78, 33.36], [-2.3, 13.78, 33.35], [0.25, 0.6, 33.28], [-8.8, 6.82, 31.48], [-7.2, 8.87, 31.4], [-5.25, 15.88, 31.4], [-6.64, 13.84, 31.32], [0.05, 0.55, 29.52], [-2.29, 13.76, 29.42], [-4.24, 6.83, 29.41], [-7.63, 10.36, 29.37], [-4.87, 8.21, 27.52], [-5.23, 15.86, 27.48], [-7.2, 8.89, 27.51], [-8.65, 6.89, 27.38], [-7.72, 10.16, 25.62], [-5.96, 12.04, 25.75], [-2.44, 13.69, 25.58], [0.24, 0.65, 25.41]], "largest_force_eV_per_A": 0.065}, "notes_on_the_results": {"known_limit": "Where our DFT code holds a lanthanide's 4f shell in the core, it uses pslibrary's PAW files with an added f projector. That projector was set by agreement with VASP, so a repeat in VASP isn't wholly independent. "}, "run_times": ["structure search with the learned potential PET-MAD and D3 (308 atoms): 909 s on 16 vCPUs (Intel Xeon).", "r²SCAN+rVV10 potentials and edges of a bulk crystal in our DFT code (40 atoms): 13 s on 16 vCPUs (AMD EPYC).", "HSE06 band edges of a bulk crystal in our DFT code (40 atoms): 102 s on 60 vCPUs (AMD EPYC).", "r²SCAN+rVV10 potentials and edges of a bulk crystal in our DFT code (4 atoms): 5 s on 16 vCPUs (AMD EPYC).", "HSE06 band edges of a bulk crystal in our DFT code (4 atoms): 7 s on 16 vCPUs (AMD EPYC).", "r²SCAN+rVV10 relaxation of a slab in our DFT code, 7 runs (200 to 308 atoms): 2,038 to 16,496 s each on 16 vCPUs (AMD EPYC).", "r²SCAN+rVV10 single point of a slab in our DFT code, 4 runs (200 to 308 atoms): 430 to 7,487 s each on 16 vCPUs (AMD EPYC, Intel Xeon).", "r²SCAN+rVV10 relaxation of a slab in our DFT code (108 atoms): 94 s on 16 vCPUs (AMD EPYC).", "r²SCAN+rVV10 single point of a slab in our DFT code (108 atoms): 49 s on 16 vCPUs (AMD EPYC)."]}